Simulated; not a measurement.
{"material": "Fddd Sc₂S₃(001) on I-42d CuAlTe₂(110)", "family": "junctions of semiconductors and insulators", "design": {"substrate": "CuAlTe2", "film": "Sc2S3", "fit": 1}, "method": "One abrupt interface between two stoichiometric slabs in vacuum, at 0 K, with the film strained to the substrate. Indices are on the axes of each space group's standard setting. Each crystal was relaxed beforehand in r²SCAN+rVV10 in VASP. The learned potential PET-MAD ranked its faces and endings, and with D3 chose the arrangement, and but for magnetic metals and some other magnets set the film's thinning and inner displacements and each slab's far face, which DFT holds as they are. r²SCAN+rVV10 in our DFT code (PAW, 480 eV, dipole correction) relaxed up to 6 Å on each side of the interface, and the same atoms of each slab alone, for up to three pairs of endings. The values are those of the pair with the highest work of separation less the cost of its two cuts, which is the potential's less what the bare slabs gain in DFT. Band edges are those of the unstrained bulk crystals in HSE06, plus any spin–orbit shift from r²SCAN in VASP, lined up by the atoms' potentials in each slab's middle, and followed to the interface along any field there.", "check_against_measurements": {"summary": "The valence offsets were compared with published measurements on 103 pairs, whatever face was measured, and the conduction offsets on 40, many of them derived from measured gaps. They were 0.91 and 0.93 eV off (root mean square). Half of the valence offsets were within 0.38 eV, but 19 missed by over 1 eV, and the worst by 3.9 eV. Sorted afterwards, those with a face that is said to be made neutral by a partly filled plane, or with a warning of a field, did no better than predicting no change, and those with a gap of over 6 eV were about 1.2 eV off. The work and the dipole are unchecked. About a fifth of the library was added after this comparison: most of its magnets, ordered alloys and semimetals, every crystal of over 24 atoms, and those with Pr, Nd or a noble gas.", "properties": {"valence offset": {"bar": "missed, with a mean error in a change of 0.92 eV, against a bar of 0.35 and 1.76 for predicting no change", "least_change_taken_as_resolved": "0.95 eV"}, "conduction offset": {"bar": "missed, with a mean error in a change of 0.70 eV, against a bar of 0.35 and 1.42 for predicting no change", "least_change_taken_as_resolved": "0.95 eV"}}}, "known_limit": "Our DFT code often warns that a k-mesh, which is shifted off Γ, lacks the crystal's symmetry. For 107 bulk crystals with that warning, the HSE06 gaps were within 0.1 eV of VASP's. Its effect on the slabs is untested.", "warnings": ["Nothing tests how far the two crystals would react in time, or whether this interface could be grown. Other faces, endings or oxygen contents can give very different values."], "substrate": {"formula": "CuAlTe2", "space_group": "I-42d", "lattice_lengths_A": [6.017, 6.017, 11.96], "face": "(110)", "cells_in_the_ending": 1, "outer_planes_before_relaxing": "CuAlTe₂, CuAlTe₂ at 2.2 Å", "on_the_relaxed_bare_face": "each element's outermost atom lies at a depth of 0.0 Å for Te, 1.0 Å for Cu and 1.1 Å for Al", "hse06_gap_eV": 2.11, "r2scan_rvv10_gap_without_spin_orbit_coupling_eV": 1.69, "spin_orbit_coupling_included": true, "bare_ionisation_energy_eV": 5.32, "bare_electron_affinity_eV": 3.21}, "film": {"formula": "Sc2S3", "space_group": "Fddd", "lattice_lengths_A": [7.385, 10.382, 22.053], "face": "(001)", "cells_in_the_ending": 1, "outer_planes_before_relaxing": "ScS₂, Sc₂S₂ at 1.8 Å", "on_the_relaxed_bare_face": "each element's outermost atom lies at a depth of 0.0 Å for S and 0.3 Å for Sc", "note": "The lattice lengths are the unstrained crystal's, and the bare levels the strained film's.", "hse06_gap_eV": 1.93, "r2scan_rvv10_gap_without_spin_orbit_coupling_eV": 1.31, "spin_orbit_coupling_included": false, "bare_ionisation_energy_eV": 6.01, "bare_electron_affinity_eV": 4.08}, "fit": "4 cells of Sc₂S₃(001) on 3 of CuAlTe₂(110), with [100] along [1-11], in 152.7 Å² and 268 atoms; the film is strained by +0.3% and −0.7% in the plane and +0.3% along its normal", "values": {"valence_offset_eV": -1.18, "conduction_offset_eV": -1.36, "work_of_separation_J_per_m2": 0.34, "shortest_distance_across_A": 2.28, "interface_dipole_eV": -0.49, "alignment": "staggered (type II), with the lower conduction edge in Sc₂S₃ and the higher valence edge in CuAlTe₂"}, "standard_errors": {}, "definitions": {"valence_offset_eV": "The film's valence edge less the substrate's.", "conduction_offset_eV": "The film's conduction edge less the substrate's.", "work_of_separation_J_per_m2": "The energy to part the interface into two relaxed slabs, with the film still strained.", "shortest_distance_across_A": "The shortest distance between an atom of the substrate and one of the film.", "interface_dipole_eV": "How far joining raises the film's levels against the substrate's, from where a common vacuum level puts them."}, "search": ["the learned potential PET-MAD, with D3's dispersion, relaxed 32 placings, and has a work of separation of 0.42 J/m² for this one", "CuAlTe₂ ends, before relaxing and in one cell of its face, in CuAlTe₂, CuAlTe₂ at 2.2 Å", "Sc₂S₃ ends, before relaxing and in one cell of its face, in ScS₂, Sc₂S₂ at 1.8 Å"], "other_endings": [], "bonding": "shortest distance across 2.28 Å (S–Cu, the film's atom first); contacts within 1.17 times their covalent radii and 0.7 Å of both atoms' shortest: S–Cu 1.3 per nm² at 2.28–2.30 Å, S–Al 2.0 per nm² at 2.33–2.38 Å, Sc–Te 2.6 per nm² at 2.95–3.13 Å", "structure": {"cell_A": [[7.339, 0.0, 0.0], [0.121, 20.801, 0.0], [0.0, 0.0, 53.76]], "symbols": "Te Cu Al Te Te Cu Al Te Te Cu Al Te Te Cu Al Te Te Cu Al Te Te Cu Al Te Te Cu Al Te Te Cu Al Te Te Cu Al Te Te Cu Al Te Te Cu Al Te Te Cu Al Te Te Cu Al Te Te Cu Al Te Te Cu Al Te Te Cu Al Te Te Cu Al Te Te Cu Al Te Te Cu Al Te Te Cu Al Te Te Cu Al Te Te Cu Al Te Te Cu Al Te Te Cu Al Te Te Cu Al Te Te Cu Al Te Te Cu Al Te Sc S S Sc S S Sc S S Sc Sc S S Sc S S Sc S S Sc Sc S S Sc S S Sc S S Sc Sc S S Sc S S Sc S S Sc Sc S S Sc S S Sc S S Sc Sc S S Sc S S Sc S S Sc Sc S S Sc S S Sc S S Sc Sc S S Sc S S Sc S S Sc Sc S S Sc S S Sc S S Sc Sc S S Sc S S Sc S S Sc Sc S S Sc S S Sc S S Sc Sc S S Sc S S Sc S S Sc Sc S S Sc S S Sc S S Sc Sc S S Sc S S Sc S S Sc Sc S S Sc S S Sc S S Sc Sc S S Sc S S Sc S S Sc", "substrate_atoms": 108, "positions_from_the_learned_potential_A": [[2.34, 6.09, 7.32], [4.53, 7.24, 8.02], [1.87, 3.65, 8.11], [7.25, 2.57, 6.98], [6.15, 6.0, 9.49], [6.5, 3.4, 9.27], [1.24, 7.01, 9.48], [3.84, 2.68, 9.51], [0.06, 2.6, 11.57], [2.49, 3.47, 11.55], [4.92, 6.9, 11.61], [2.44, 6.05, 11.64], [3.66, 2.57, 13.69], [1.26, 6.93, 13.73], [6.14, 3.47, 13.73], [6.17, 6.1, 13.77], [2.5, 6.1, 15.82], [4.93, 6.93, 15.86], [2.47, 3.47, 15.86], [7.33, 2.57, 15.9], [6.13, 6.04, 17.95], [6.14, 3.47, 17.99], [1.26, 6.93, 17.99], [3.71, 2.63, 18.02], [0.02, 2.65, 20.09], [2.53, 3.34, 20.32], [4.93, 6.92, 20.13], [2.48, 5.95, 20.07], [3.48, 2.62, 22.65], [1.13, 7.11, 21.87], [5.95, 3.39, 22.21], [6.17, 6.0, 22.28], [2.42, 6.64, 24.0], [0.42, 20.61, 24.49], [1.79, 4.23, 24.58], [7.17, 2.49, 24.37], [7.28, 13.02, 7.32], [2.12, 14.18, 8.02], [6.81, 10.58, 8.11], [4.84, 9.5, 6.98], [3.75, 12.93, 9.49], [4.09, 10.33, 9.27], [6.18, 13.94, 9.48], [1.43, 9.62, 9.51], [4.99, 9.53, 11.57], [0.09, 10.41, 11.55], [2.52, 13.83, 11.61], [7.38, 12.98, 11.64], [1.26, 9.5, 13.69], [6.2, 13.87, 13.73], [3.73, 10.4, 13.73], [3.77, 13.03, 13.77], [0.1, 13.03, 15.82], [2.53, 13.87, 15.86], [0.06, 10.4, 15.86], [4.93, 9.5, 15.9], [3.72, 12.97, 17.95], [3.73, 10.4, 17.99], [6.2, 13.87, 17.99], [1.3, 9.56, 18.02], [5.01, 9.55, 20.0], [0.07, 10.42, 20.09], [2.55, 13.84, 20.14], [7.41, 12.97, 20.11], [1.36, 9.66, 22.15], [6.22, 13.79, 22.21], [3.88, 10.32, 22.24], [3.77, 13.0, 22.34], [7.2, 13.08, 24.44], [4.93, 6.47, 24.56], [0.16, 10.52, 24.35], [5.29, 9.12, 24.04], [4.87, 19.95, 7.32], [6.93, 0.31, 8.02], [4.4, 17.52, 8.11], [2.44, 16.43, 6.98], [1.34, 19.87, 9.49], [1.69, 17.26, 9.27], [3.65, 0.07, 9.48], [6.37, 16.55, 9.51], [2.58, 16.47, 11.57], [5.02, 17.34, 11.55], [7.45, 20.77, 11.61], [4.97, 19.92, 11.64], [6.19, 16.44, 13.69], [3.79, 20.8, 13.73], [1.32, 17.33, 13.73], [1.36, 19.97, 13.77], [5.03, 19.97, 15.82], [0.12, 20.8, 15.86], [4.99, 17.33, 15.86], [2.52, 16.44, 15.9], [1.32, 19.9, 17.95], [1.32, 17.33, 17.99], [3.79, 20.8, 17.99], [6.23, 16.5, 18.02], [2.63, 16.46, 19.98], [5.04, 17.37, 20.15], [0.03, 0.05, 20.11], [5.01, 19.96, 20.18], [6.24, 16.34, 22.19], [3.98, 20.79, 22.44], [1.29, 17.45, 21.98], [1.5, 20.03, 22.21], [5.42, 19.56, 24.2], [2.07, 14.17, 23.87], [5.05, 17.04, 24.47], [2.49, 16.68, 24.1], [6.95, 15.72, 46.51], [6.97, 18.15, 46.78], [6.92, 13.29, 46.78], [5.12, 18.32, 45.03], [5.11, 15.71, 44.91], [1.44, 15.73, 44.91], [1.45, 18.32, 45.0], [6.97, 13.18, 43.16], [6.92, 18.27, 43.16], [6.95, 15.72, 43.06], [5.13, 18.32, 41.28], [1.39, 15.68, 41.23], [5.16, 15.77, 41.23], [3.28, 15.72, 39.49], [6.91, 18.32, 39.43], [6.99, 13.12, 39.44], [6.95, 15.72, 39.39], [5.06, 15.77, 37.65], [1.49, 15.68, 37.65], [5.13, 18.32, 37.59], [3.28, 15.72, 35.76], [6.98, 13.08, 35.7], [6.91, 18.37, 35.7], [5.1, 13.12, 33.95], [1.5, 15.72, 33.91], [5.06, 15.72, 33.91], [1.43, 13.12, 33.86], [7.01, 18.37, 32.11], [6.88, 13.08, 32.11], [3.28, 15.72, 32.06], [5.08, 13.12, 30.27], [5.05, 15.67, 30.19], [1.47, 15.8, 30.25], [6.96, 15.77, 28.52], [6.92, 13.14, 28.45], [6.98, 18.3, 28.38], [3.22, 15.73, 28.4], [1.34, 15.67, 26.83], [5.14, 15.77, 26.44], [1.46, 18.18, 26.68], [3.18, 0.12, 46.51], [3.21, 2.55, 46.78], [3.28, 18.49, 46.78], [1.36, 2.72, 45.03], [1.35, 0.11, 44.91], [5.02, 0.13, 44.91], [5.03, 2.72, 45.0], [3.33, 18.38, 43.16], [3.16, 2.67, 43.16], [3.19, 0.12, 43.06], [1.37, 2.72, 41.28], [4.97, 0.08, 41.23], [1.4, 0.17, 41.23], [6.86, 0.12, 39.49], [3.15, 2.72, 39.43], [3.35, 18.32, 39.44], [3.19, 0.12, 39.39], [1.3, 0.17, 37.65], [5.07, 0.08, 37.65], [1.37, 2.72, 37.59], [6.86, 0.12, 35.76], [3.34, 18.28, 35.7], [3.15, 2.77, 35.7], [1.46, 18.32, 33.95], [5.08, 0.12, 33.91], [1.3, 0.12, 33.91], [5.13, 18.32, 33.86], [3.25, 2.77, 32.11], [3.24, 18.28, 32.11], [6.86, 0.12, 32.06], [1.46, 18.35, 30.28], [1.31, 0.08, 30.16], [5.04, 0.15, 30.19], [3.16, 0.15, 28.37], [3.25, 18.32, 28.36], [3.29, 2.74, 28.37], [6.83, 0.09, 28.36], [4.97, 0.34, 26.71], [1.45, 20.67, 26.51], [5.2, 2.76, 26.72], [6.88, 5.32, 46.51], [6.91, 7.75, 46.78], [6.86, 2.89, 46.78], [5.06, 7.92, 45.03], [5.05, 5.31, 44.91], [1.38, 5.33, 44.91], [1.39, 7.92, 45.0], [6.91, 2.78, 43.16], [6.86, 7.87, 43.16], [6.89, 5.32, 43.06], [5.07, 7.92, 41.28], [1.33, 5.28, 41.23], [5.1, 5.37, 41.23], [3.22, 5.32, 39.49], [6.85, 7.92, 39.43], [6.93, 2.72, 39.44], [6.88, 5.32, 39.39], [5.0, 5.37, 37.65], [1.43, 5.28, 37.65], [5.07, 7.92, 37.59], [3.22, 5.32, 35.76], [6.92, 2.68, 35.7], [6.85, 7.97, 35.7], [5.04, 2.72, 33.95], [1.44, 5.32, 33.91], [5.0, 5.32, 33.91], [1.37, 2.72, 33.86], [6.95, 7.97, 32.11], [6.82, 2.68, 32.11], [3.22, 5.32, 32.06], [5.04, 2.68, 30.29], [5.07, 5.26, 30.22], [1.46, 5.38, 30.18], [6.9, 5.27, 28.47], [6.9, 2.71, 28.46], [6.97, 7.82, 28.31], [3.33, 5.3, 28.4], [1.41, 5.07, 26.75], [5.13, 5.28, 26.51], [1.46, 7.66, 26.61], [3.25, 10.52, 46.51], [3.27, 12.95, 46.78], [3.22, 8.09, 46.78], [1.42, 13.12, 45.03], [1.41, 10.51, 44.91], [5.08, 10.53, 44.91], [5.09, 13.12, 45.0], [3.27, 7.98, 43.16], [3.22, 13.07, 43.16], [3.25, 10.52, 43.06], [1.43, 13.12, 41.28], [5.03, 10.48, 41.23], [1.46, 10.57, 41.23], [6.92, 10.52, 39.49], [3.21, 13.12, 39.43], [3.29, 7.92, 39.44], [3.25, 10.52, 39.39], [1.36, 10.57, 37.65], [5.13, 10.48, 37.65], [1.43, 13.12, 37.59], [6.92, 10.52, 35.76], [3.28, 7.88, 35.7], [3.21, 13.17, 35.7], [1.4, 7.92, 33.95], [5.14, 10.52, 33.91], [1.36, 10.52, 33.91], [5.07, 7.92, 33.86], [3.31, 13.17, 32.11], [3.18, 7.88, 32.11], [6.92, 10.52, 32.06], [1.41, 7.91, 30.24], [1.35, 10.46, 30.09], [5.09, 10.55, 30.17], [3.27, 10.58, 28.39], [3.2, 7.92, 28.31], [3.32, 13.15, 28.33], [6.86, 10.47, 28.33], [5.02, 10.77, 26.7], [1.29, 10.15, 26.32], [5.25, 13.19, 26.69]], "relaxed_positions_A": [[2.34, 6.09, 7.32], [4.53, 7.24, 8.02], [1.87, 3.65, 8.11], [7.25, 2.57, 6.98], [6.15, 6.0, 9.49], [6.5, 3.4, 9.27], [1.24, 7.01, 9.48], [3.84, 2.68, 9.51], [0.06, 2.6, 11.57], [2.49, 3.47, 11.55], [4.92, 6.9, 11.61], [2.44, 6.05, 11.64], [3.66, 2.57, 13.69], [1.26, 6.93, 13.73], [6.14, 3.47, 13.73], [6.17, 6.1, 13.77], [2.5, 6.1, 15.82], [4.93, 6.93, 15.86], [2.47, 3.47, 15.86], [7.33, 2.57, 15.9], [6.13, 6.04, 17.95], [6.14, 3.47, 17.99], [1.26, 6.93, 17.99], [3.71, 2.63, 18.02], [0.0, 2.65, 20.1], [2.5, 3.35, 20.3], [4.93, 6.92, 20.13], [2.48, 5.96, 20.08], [3.47, 2.62, 22.65], [1.13, 7.11, 21.89], [5.95, 3.4, 22.22], [6.17, 6.01, 22.29], [2.43, 6.62, 24.01], [0.42, 20.6, 24.5], [1.83, 4.2, 24.58], [7.17, 2.49, 24.38], [7.28, 13.02, 7.32], [2.12, 14.18, 8.02], [6.81, 10.58, 8.11], [4.84, 9.5, 6.98], [3.75, 12.93, 9.49], [4.09, 10.33, 9.27], [6.18, 13.94, 9.48], [1.43, 9.62, 9.51], [4.99, 9.53, 11.57], [0.09, 10.41, 11.55], [2.52, 13.83, 11.61], [7.38, 12.98, 11.64], [1.26, 9.5, 13.69], [6.2, 13.87, 13.73], [3.73, 10.4, 13.73], [3.77, 13.03, 13.77], [0.1, 13.03, 15.82], [2.53, 13.87, 15.86], [0.06, 10.4, 15.86], [4.93, 9.5, 15.9], [3.72, 12.97, 17.95], [3.73, 10.4, 17.99], [6.2, 13.87, 17.99], [1.3, 9.56, 18.02], [5.0, 9.56, 20.01], [0.06, 10.42, 20.07], [2.55, 13.83, 20.14], [7.4, 12.96, 20.12], [1.34, 9.65, 22.14], [6.24, 13.79, 22.21], [3.87, 10.32, 22.24], [3.78, 13.0, 22.35], [7.22, 13.1, 24.45], [4.94, 6.45, 24.56], [0.17, 10.53, 24.34], [5.29, 9.12, 24.07], [4.87, 19.95, 7.32], [6.93, 0.31, 8.02], [4.4, 17.52, 8.11], [2.44, 16.43, 6.98], [1.34, 19.87, 9.49], [1.69, 17.26, 9.27], [3.65, 0.07, 9.48], [6.37, 16.55, 9.51], [2.58, 16.47, 11.57], [5.02, 17.34, 11.55], [7.45, 20.77, 11.61], [4.97, 19.92, 11.64], [6.19, 16.44, 13.69], [3.79, 20.8, 13.73], [1.32, 17.33, 13.73], [1.36, 19.97, 13.77], [5.03, 19.97, 15.82], [0.12, 20.8, 15.86], [4.99, 17.33, 15.86], [2.52, 16.44, 15.9], [1.32, 19.9, 17.95], [1.32, 17.33, 17.99], [3.79, 20.8, 17.99], [6.23, 16.5, 18.02], [2.62, 16.47, 19.99], [5.02, 17.37, 20.14], [0.02, 0.04, 20.11], [5.01, 19.95, 20.18], [6.21, 16.33, 22.17], [3.98, 20.8, 22.41], [1.26, 17.45, 21.97], [1.51, 20.04, 22.21], [5.41, 19.57, 24.2], [2.08, 14.16, 23.85], [5.04, 17.05, 24.45], [2.47, 16.67, 24.1], [6.94, 15.72, 46.52], [6.97, 18.14, 46.79], [6.91, 13.29, 46.79], [5.12, 18.32, 45.03], [5.1, 15.71, 44.91], [1.44, 15.73, 44.91], [1.45, 18.32, 45.01], [6.96, 13.17, 43.17], [6.92, 18.26, 43.17], [6.94, 15.72, 43.06], [5.12, 18.32, 41.29], [1.39, 15.67, 41.23], [5.16, 15.76, 41.24], [3.27, 15.72, 39.49], [6.91, 18.31, 39.44], [6.98, 13.12, 39.44], [6.94, 15.72, 39.39], [5.05, 15.76, 37.65], [1.49, 15.67, 37.65], [5.12, 18.32, 37.59], [3.27, 15.72, 35.76], [6.98, 13.08, 35.7], [6.9, 18.36, 35.7], [5.09, 13.12, 33.96], [1.49, 15.72, 33.91], [5.05, 15.72, 33.91], [1.42, 13.12, 33.86], [7.01, 18.36, 32.12], [6.88, 13.07, 32.12], [3.27, 15.72, 32.06], [5.08, 13.12, 30.26], [5.05, 15.66, 30.2], [1.46, 15.8, 30.26], [6.96, 15.78, 28.51], [6.92, 13.14, 28.46], [6.98, 18.3, 28.38], [3.23, 15.73, 28.4], [1.35, 15.67, 26.84], [5.13, 15.77, 26.46], [1.46, 18.2, 26.64], [3.18, 0.12, 46.52], [3.2, 2.54, 46.79], [3.27, 18.49, 46.79], [1.36, 2.72, 45.03], [1.34, 0.1, 44.91], [5.02, 0.12, 44.91], [5.03, 2.72, 45.01], [3.32, 18.37, 43.17], [3.16, 2.66, 43.17], [3.18, 0.12, 43.06], [1.36, 2.72, 41.29], [4.96, 0.07, 41.23], [1.39, 0.16, 41.24], [6.85, 0.12, 39.49], [3.15, 2.71, 39.44], [3.34, 18.32, 39.44], [3.18, 0.11, 39.39], [1.29, 0.16, 37.65], [5.07, 0.07, 37.65], [1.36, 2.72, 37.59], [6.85, 0.12, 35.76], [3.34, 18.28, 35.7], [3.14, 2.76, 35.7], [1.45, 18.32, 33.96], [5.07, 0.12, 33.91], [1.29, 0.11, 33.91], [5.12, 18.32, 33.86], [3.25, 2.76, 32.12], [3.24, 18.27, 32.12], [6.85, 0.12, 32.06], [1.46, 18.35, 30.27], [1.31, 0.08, 30.18], [5.04, 0.14, 30.21], [3.17, 0.15, 28.38], [3.24, 18.32, 28.36], [3.28, 2.74, 28.39], [6.83, 0.1, 28.36], [4.98, 0.34, 26.73], [1.46, 20.7, 26.53], [5.2, 2.75, 26.71], [6.88, 5.32, 46.52], [6.9, 7.74, 46.79], [6.85, 2.89, 46.79], [5.06, 7.92, 45.03], [5.04, 5.3, 44.91], [1.38, 5.32, 44.91], [1.39, 7.92, 45.01], [6.9, 2.77, 43.17], [6.86, 7.86, 43.17], [6.88, 5.32, 43.06], [5.06, 7.92, 41.29], [1.32, 5.27, 41.23], [5.09, 5.36, 41.24], [3.21, 5.32, 39.49], [6.85, 7.91, 39.44], [6.92, 2.72, 39.44], [6.88, 5.31, 39.39], [4.99, 5.36, 37.65], [1.43, 5.27, 37.65], [5.06, 7.92, 37.59], [3.21, 5.32, 35.76], [6.92, 2.67, 35.7], [6.84, 7.96, 35.7], [5.03, 2.72, 33.96], [1.43, 5.32, 33.91], [4.99, 5.32, 33.91], [1.36, 2.72, 33.86], [6.95, 7.96, 32.12], [6.82, 2.67, 32.12], [3.21, 5.32, 32.06], [5.03, 2.68, 30.29], [5.06, 5.25, 30.24], [1.46, 5.38, 30.2], [6.89, 5.27, 28.47], [6.89, 2.71, 28.48], [6.97, 7.83, 28.31], [3.32, 5.28, 28.4], [1.41, 5.07, 26.75], [5.12, 5.28, 26.54], [1.47, 7.67, 26.6], [3.24, 10.52, 46.52], [3.27, 12.94, 46.79], [3.21, 8.09, 46.79], [1.42, 13.12, 45.03], [1.4, 10.5, 44.91], [5.08, 10.52, 44.91], [5.09, 13.12, 45.01], [3.26, 7.97, 43.17], [3.22, 13.06, 43.17], [3.24, 10.52, 43.06], [1.42, 13.12, 41.29], [5.02, 10.47, 41.23], [1.46, 10.56, 41.24], [6.91, 10.52, 39.49], [3.21, 13.11, 39.44], [3.28, 7.92, 39.44], [3.24, 10.52, 39.39], [1.35, 10.56, 37.65], [5.13, 10.47, 37.65], [1.42, 13.12, 37.59], [6.91, 10.52, 35.76], [3.28, 7.88, 35.7], [3.2, 13.16, 35.7], [1.39, 7.92, 33.96], [5.13, 10.52, 33.91], [1.36, 10.52, 33.91], [5.06, 7.92, 33.86], [3.31, 13.16, 32.12], [3.18, 7.87, 32.12], [6.91, 10.52, 32.06], [1.41, 7.91, 30.24], [1.35, 10.47, 30.11], [5.09, 10.54, 30.18], [3.28, 10.58, 28.39], [3.2, 7.92, 28.33], [3.32, 13.15, 28.34], [6.86, 10.48, 28.32], [5.02, 10.76, 26.7], [1.31, 10.17, 26.34], [5.26, 13.19, 26.67]], "largest_force_eV_per_A": 0.046}, "run_times": ["structure search with the learned potential PET-MAD and D3 (268 atoms): 404 s on 16 vCPUs (Intel Xeon).", "r²SCAN+rVV10 potentials and edges of a bulk crystal in our DFT code, 2 runs (8 to 20 atoms): 6 to 8 s each on 16 vCPUs (AMD EPYC).", "HSE06 band edges of a bulk crystal in our DFT code (8 atoms): 17 s on 16 vCPUs (AMD EPYC).", "HSE06 band edges of a bulk crystal in our DFT code (20 atoms): 10 s on 60 vCPUs (AMD EPYC).", "r²SCAN+rVV10 relaxation of a slab in our DFT code, 3 runs (108 to 268 atoms): 174 to 1,308 s each on 16 vCPUs (Intel Xeon).", "r²SCAN+rVV10 single point of a slab in our DFT code (268 atoms): 548 s on 60 vCPUs (Intel Xeon).", "r²SCAN+rVV10 single point of a slab in our DFT code, 2 runs (108 to 160 atoms): 231 to 367 s each on 16 vCPUs (Intel Xeon)."]}